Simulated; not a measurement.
{"formula": "Ti8CuAg3", "space_group": "P4/mmm", "property": "plasma frequency and Fermi velocity", "method": {"name": "r²SCAN", "program": "The DFT code and BoltzTraP2 26.3.1", "known_error": "In our tests on 28 metals, its plasma frequencies missed the measured ones by 13% in the median and were mostly too high, most of all in the magnets Fe and FeSn, at 1.7 and 2.6 times the measured."}, "notes": ["BoltzTraP2 interpolated the bands from 288 irreducible k-points. The sums over the Fermi surface are at 300 K, without spin–orbit coupling. The plasma frequency is Drude's, unscreened. All electrons are taken to have one mean free path λ, which isn't calculated. Correlations that make electrons heavier are left out."], "values": {"plasma_frequency_eV": 3.01, "rms_fermi_velocity_1e5_m_per_s": 3.31, "resistivity_times_mean_free_path_1e-16_ohm_m2": 19.8, "lowest_plasma_frequency_eV": 2.33, "highest_plasma_frequency_eV": 3.29, "resistivity_times_mean_free_path_along_best_axis_1e-16_ohm_m2": 16.6, "resistivity_times_mean_free_path_along_worst_axis_1e-16_ohm_m2": 31.8}, "structure": {"cell": {"a": 2.934, "c": 23.151}, "sites": [["Ti", "2g", 0, 0, 0.1547], ["Ti", "2g", 0, 0, 0.3311], ["Ti", "2h", 0.5, 0.5, 0.0737], ["Ti", "2h", 0.5, 0.5, 0.4116], ["Cu", "1a", 0, 0, 0], ["Ag", "1b", 0, 0, 0.5], ["Ag", "2h", 0.5, 0.5, 0.2429]], "relaxed_in": "r²SCAN", "starting_structure": "a guess, made by putting other elements into another crystal's structure, and relaxing or resizing it with learned potentials"}, "ground_state": {"method": "r²SCAN", "program": "dft", "energy_above_hull_meV_per_atom": 0, "magnetic_order": "none"}, "notes_on_the_results": {"notes": ["The plasma frequency is 3.29 eV in the ab plane and 2.33 along c, with a root mean square of 3.01. On their own k-mesh, these sums have 0.52 states per eV and atom at the Fermi level.", "The resistivity times λ is 16.6 × 10⁻¹⁶ Ω m² in the ab plane and 31.8 along c, with a harmonic mean of 19.8."]}, "run_times": {"this_property": ["r²SCAN single point with band energies (12 atoms, 242 k-points, bands at 63 k-points): 33 s on 4 vCPUs (AMD EPYC).", "r²SCAN single point with band energies, 4 runs (12 atoms, 242 k-points): from 13 s (bands at 120 k-points) to 23 s (bands at 320 k-points) on 16 vCPUs (AMD EPYC), summing to 79 s.", "BoltzTraP2, band interpolation and Boltzmann transport, 3 runs (12 atoms): from 5 s (9 bands, 63 irreducible k-points) to 6 s (10 bands, 288 irreducible k-points) on 4 vCPUs (AMD EPYC), summing to 16 s.", "Together these used 24 vCPU-minutes."]}}